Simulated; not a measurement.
{"reaction": "Rh(C2H4)2(acac) + GeH4 → RhH(C2H4)2 + GeH3OC(CH3)(CHC(CH3)(O))", "what": "Exchange of ligands in the gas: acac on Rh changes places with H on the Ge of GeH4.", "abbreviations": {"acac": "acetylacetonate, C5H7O2"}, "about": "One reaction of two uncharged molecules in the gas. The first is a precursor for atomic layer or chemical vapour deposition, a fragment of one or the product of its earlier exchanges, and the other a co-reactant, etchant, by-product or radical that it may meet. Such reactions run where doses overlap, and are only analogues of those on a surface. The reaction was listed by rule, so the same pair may react faster in another way, and its molecules may never have been made. Each is taken as a monomer, though some, such as BH3 and many of Al's, dimerise. Formulas show which atoms are joined, and no multiple bonds.", "method": {"program": "PySCF 2.15.1, in Gaussian basis sets with density fitting. Elements beyond Kr have scalar-relativistic core potentials, and lighter ones no relativity.", "search": "The learned potential OrbMol-v2 searched each molecule's shapes, conformers and spins. It sought the path from random guesses with the bonds half made, and by drawing the free molecules together, and followed each saddle down on both sides. Isomers of one complex are taken to interconvert freely.", "structures": "The lowest few forms of each molecule and the lowest path's saddles were relaxed in ωB97X-D3(BJ), in def2-TZVP with def2-SVP on C and H. So were that path's intermediates, and the reactants' complex and the deepest one where the potential binds them by over 34 kJ/mol, in one whole spin. That functional also gave the harmonic vibrations (by finite differences), the dipoles, the Mayer bond orders and the Hirshfeld charges, whose free atoms are spherical, spin-restricted Hartree–Fock ones.", "energies": "Single points on those structures in def2-TZVPD, with no counterpoise correction. ωB97M-V is the main method, and each molecule has the spin that is lowest in it. Open shells are unrestricted, and so is a singlet saddle, pair's complex or molecule with a partly filled d shell, where ωB97X-D3(BJ) finds that lower. Those states were tested for stability only in that functional, from which the others start. The d⁰ molecules of Cr, Ru and Os were tested too, unless a doubt says otherwise, but are taken as open shells only where all four functionals prefer that by 8 kJ/mol or more, since exact exchange favours it. Other singlet molecules are restricted and untested. r²SCAN has no exact exchange, and usually puts barriers too low. Spin–orbit coupling is left out, but for the levels of free O, OH and halogen atoms, which are from separate first-order PBE0 runs in our DFT code.", "thermal_terms": "Ideal gases at 1 bar, of rigid rotors with unscaled harmonic vibrations, each in one conformer. The entropy of modes under about 100 cm⁻¹ is damped by Grimme's formula. All the methods share these terms.", "rates": "Transition-state theory from the free reactants over each saddle, with Eckart's tunnelling. That is in series with their meeting, as hard spheres 5 Å across, and with the products' parting, by detailed balance with such a meeting (or for a single product, with its falling apart at kT/h). They're forward rates, in the limit of high pressure, with any complex in a steady state. An error of 10 kJ/mol changes one eightfold at 300 °C. The shared entropies' error can be tenfold too, and isn't in the spread."}, "known_errors": ["Against measurements on small molecules, ωB97M-V missed three of our five marks. Its reaction enthalpies are off by 7 kJ/mol on average (8%) in 27 cases with no transition metal, which passed, and by 20 (24%) in 14 with one, which missed. Its 16 rates of abstraction are off threefold on average, which passed. Its 12 other rates are off twentyfold, and their changes between like cases by 106%, which missed. The worst are its only two of transition metals: Ti(NMe2)4 with NH3 is ten million times too slow, for no known reason, and Fe(CO)4 with H2, which changes spin, 20,000 times too fast. Its 20 activation energies are off by 7 kJ/mol (42%), which missed. In that order CCSD(T), which lacks that Ti case, is off by 6%, 16%, elevenfold, eightfold and 21%. Four more cases have no calculated rate. Nearly all the rates are of silanes and germanes, and none is of Mo, W, Ru, Rh or Ir, nor of an exchange between centres, a silylation, an addition to an oxo or a transfer of O.", "In 47 random cases with a rate, most of them small, a separate search from other random starts gave one over ten times higher in 1 (2%), by 300,000 times, and over ten times lower in 2.", "DFT refines only the potential's lowest saddle for a stage, unless that fails. "], "molecules": {"Rh(C2H4)2(acac)": {"spin": "singlet", "reacting_bonds": ["Rh–O 2.05 Å, order 0.36; summed over that group's 2 donor atoms, 0.72"], "charges_e": ["Rh +0.36"], "dipole_D": 1.29, "symmetry_number": 2}, "GeH4": {"spin": "singlet", "reacting_bonds": ["Ge–H 1.53 Å, order 0.96"], "charges_e": ["Ge +0.24"], "dipole_D": 0.0, "symmetry_number": 12}, "RhH(C2H4)2": {"spin": "singlet", "reacting_bonds": ["Rh–H 1.50 Å, order 0.97"], "charges_e": ["Rh +0.31"], "dipole_D": 1.1, "symmetry_number": 1}, "GeH3OC(CH3)(CHC(CH3)(O))": {"spin": "singlet", "reacting_bonds": ["Ge–O 1.83 Å, order 0.79; summed over that group's 2 donor atoms, 0.93"], "charges_e": ["Ge +0.37"], "dipole_D": 2.52, "symmetry_number": 1}}, "reaction_enthalpy_at_298_K_kJ_mol": {"ωB97M-V": 150.1, "PW6B95-D3(BJ)": 149.2, "PBE0-D3(BJ)": 147.8, "r²SCAN-D4": 162.0, "range": "14.2 kJ/mol, 9% of their mean size", "signs": "agree"}, "of_which_zero_point_kJ_mol": -3.0, "reaction_entropy_at_298_K_J_mol_K": 64.1, "ωB97M-V_reaction_free_energy_at_1_bar_kJ_mol": {"100 °C": 126.0, "200 °C": 119.3, "300 °C": 112.6, "400 °C": 105.7}, "paths": [{"whole_spin": "singlet", "tries": 224, "path": "The lowest that one search found. A lower one may exist.", "another_search": "Those tries were in two searches, and the other's path is 0.1 powers of ten slower at 300 °C in ωB97M-V.", "stages": [{"saddle_between": "the reactants' complex and an intermediate that of the reacting bonds has only the old Rh–O and the new Rh–H, by descents in DFT", "imaginary_mode_cm-1": "107i", "enthalpy_over_the_free_reactants_at_298_K_kJ_mol": {"ωB97M-V": 33.5, "PW6B95-D3(BJ)": 39.0, "PBE0-D3(BJ)": 30.8, "r²SCAN-D4": 24.3, "range": "14.7 kJ/mol, 46% of their mean size", "signs": "agree"}, "of_which_zero_point_kJ_mol": 5.9, "entropy_at_298_K_J_mol_K": -147.9, "parting": ["Rh–O 2.04 Å, order 0.44; summed over that group's 2 donor atoms, 0.78", "Ge–H 1.70 Å, order 0.52"], "forming": ["Rh–H 1.67 Å, order 0.43", "Ge–O 3.03 Å, order 0.00"], "other_bonds_between_the_two": ["Rh–Ge 2.63 Å, order 0.47"], "charge_on_the_first_reactants_atoms_e": 0.04, "structure_Å": "Rh 0.00 0.00 0.00; C 0.82 -1.68 -1.11; H 1.88 -1.73 -0.86; H 0.58 -1.57 -2.17; C -0.13 -2.14 -0.21; H -1.13 -2.43 -0.57; H 0.17 -2.54 0.75; C -2.02 0.13 -0.60; H -2.28 -0.57 -1.39; H -2.25 1.18 -0.81; C -1.98 -0.30 0.75; H -2.24 -1.33 1.02; H -2.13 0.43 1.55; C -0.14 3.66 2.26; H -1.24 3.71 2.33; H 0.30 3.98 3.21; H 0.17 4.35 1.46; C 0.26 2.25 1.88; O -0.27 1.86 0.78; C 1.14 1.55 2.71; H 1.47 2.08 3.60; C 1.69 0.26 2.50; C 2.69 -0.26 3.51; H 3.70 -0.19 3.07; H 2.50 -1.32 3.72; H 2.68 0.32 4.45; O 1.44 -0.51 1.54; Ge 1.98 1.27 -1.17; H 1.79 2.67 -1.80; H 2.85 0.43 -2.12; H 2.72 1.47 0.15; H 0.37 0.77 -1.44"}, {"imaginary_mode_cm-1": "143i", "enthalpy_over_the_free_reactants_at_298_K_kJ_mol": {"ωB97M-V": 127.3, "PW6B95-D3(BJ)": 130.7, "PBE0-D3(BJ)": 131.1, "r²SCAN-D4": 125.5, "range": "5.6 kJ/mol, 4% of their mean size", "signs": "agree"}, "of_which_zero_point_kJ_mol": 5.5, "entropy_at_298_K_J_mol_K": -146.0, "parting": ["Rh–O 2.21 Å, order 0.16; summed over that group's 2 donor atoms, 0.38", "Ge–H 2.80 Å, order 0.04"], "forming": ["Rh–H 1.56 Å, order 0.87", "Ge–O 1.94 Å, order 0.54"], "other_bonds_between_the_two": ["Rh–Ge 2.64 Å, order 0.46"], "charge_on_the_first_reactants_atoms_e": 0.01, "structure_Å": "Rh 0.00 0.00 0.00; C -0.04 -1.93 -0.67; H 0.72 -2.56 -0.19; H -0.05 -2.00 -1.76; C -1.26 -1.65 0.01; H -2.19 -1.51 -0.56; H -1.43 -2.06 1.01; C 0.08 0.89 -2.13; H 0.57 0.10 -2.70; H 0.64 1.81 -1.99; C -1.24 0.81 -1.79; H -1.86 -0.03 -2.11; H -1.77 1.69 -1.41; C -0.12 3.40 2.87; H -0.67 2.76 3.58; H 0.64 3.96 3.43; H -0.85 4.10 2.43; C 0.50 2.56 1.79; O -0.34 1.97 0.95; C 1.86 2.47 1.67; H 2.45 3.07 2.36; C 2.61 1.67 0.70; C 4.10 1.92 0.66; H 4.31 2.98 0.46; H 4.57 1.28 -0.10; H 4.54 1.68 1.65; O 2.13 0.83 -0.06; Ge -1.95 1.00 1.47; H 0.37 -0.56 1.40; H -2.99 0.44 0.49; H -1.69 0.16 2.73; H -2.62 2.32 1.95"}], "lowest_complexes_found": [{"what": "an intermediate that of the reacting bonds has only the old Rh–O and the new Rh–H", "enthalpy_over_the_free_reactants_at_298_K_kJ_mol": {"ωB97M-V": -5.5, "PW6B95-D3(BJ)": 4.8, "PBE0-D3(BJ)": 0.0, "r²SCAN-D4": -10.3, "range": "15.1 kJ/mol, of values near zero", "signs": "differ"}, "entropy_at_298_K_J_mol_K": -132.8, "parting": ["Rh–O 2.05 Å, order 0.41; summed over that group's 2 donor atoms, 0.78", "Ge–H 2.57 Å, order 0.07"], "forming": ["Rh–H 1.54 Å, order 0.86", "Ge–O 2.93 Å, order 0.00"], "other_bonds_between_the_two": ["Rh–Ge 2.40 Å, order 0.85", "C–Ge 2.73 Å, order 0.12"], "charge_on_the_first_reactants_atoms_e": 0.16}, {"what": "the products' complex", "enthalpy_over_the_free_reactants_at_298_K_kJ_mol": {"ωB97M-V": 70.4, "PW6B95-D3(BJ)": 79.7, "PBE0-D3(BJ)": 70.3, "r²SCAN-D4": 81.5, "range": "11.2 kJ/mol, 15% of their mean size", "signs": "agree"}, "entropy_at_298_K_J_mol_K": -140.5, "parting": ["Rh–O 3.35 Å, order 0.00; summed over that group's 2 donor atoms, 0.02", "Ge–H 3.03 Å, order 0.00"], "forming": ["Rh–H 1.49 Å, order 0.95", "Ge–O 1.84 Å, order 0.76; summed over that group's 2 donor atoms, 0.92"], "charge_on_the_first_reactants_atoms_e": -0.16}]}], "rates": {"°C": [100, 200, 300, 400], "log10_rate_constant_cm3_per_molecule_and_s": {"ωB97M-V": [-31.9, -27.9, -25.3, -23.5], "PW6B95-D3(BJ)": [-32.4, -28.3, -25.7, -23.8], "PBE0-D3(BJ)": [-32.4, -28.4, -25.7, -23.8], "r²SCAN-D4": [-31.6, -27.7, -25.2, -23.4], "range": [0.8, 0.7, 0.5, 0.4]}, "ωB97M-V_log10_chance_per_collision": [-22.3, -18.5, -15.9, -14.1], "ωB97M-V_limited_at_300_°C_by": "a saddle", "ωB97M-V_tunnelling_factor_at_the_highest_saddle": [1.0, 1.0, 1.0, 1.0]}, "doubts": ["Some of these results are doubtful; see the notes after them."], "notes_on_the_results": {"doubts": ["Only one of the two searches found the lowest saddle, and it found no other near it. So this pair's saddles are easily missed, and a far lower one may exist."]}, "run_times": ["search over shapes, conformers and spins, with the learned potential OrbMol-v2 (27 atoms): 146 s on 16 vCPUs (AMD EPYC).", "ωB97X-D3(BJ) relaxations and vibrations, and single points in four functionals, in PySCF (27 atoms): 2,553 s on 16 vCPUs (Intel Xeon).", "search over shapes, conformers and spins, with the learned potential OrbMol-v2, 3 runs (5 to 18 atoms): 10 to 70 s each on 4 vCPUs (AMD EPYC, Intel Xeon).", "ωB97X-D3(BJ) relaxations and vibrations, and single points in four functionals, in PySCF (5 atoms): 24 s on 4 vCPUs (AMD EPYC).", "ωB97X-D3(BJ) relaxations and vibrations, and single points in four functionals, in PySCF, 2 runs (14 to 18 atoms): 393 to 1,616 s each on 8 vCPUs (Intel Xeon).", "search for a reaction's path, with the learned potential OrbMol-v2, 2 runs (32 atoms): 1,599 to 1,749 s each on 16 vCPUs (Intel Xeon).", "ωB97X-D3(BJ) saddle search and vibrations, and single points in four functionals, in PySCF, 3 runs (32 atoms): 7,853 to 16,527 s each on 16 vCPUs (AMD EPYC, Intel Xeon).", "ωB97X-D3(BJ) relaxation of a complex, its vibrations, and single points in four functionals, in PySCF, 2 runs (32 atoms): 4,262 to 8,338 s each on 16 vCPUs (AMD EPYC, Intel Xeon)."]}